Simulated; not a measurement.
{"formula": "Sc2ZrRu3", "space_group": "P-3m1", "property": "plasma frequency and Fermi velocity", "method": {"name": "r²SCAN", "program": "The DFT code and BoltzTraP2 26.3.1", "known_error": "In our tests on 28 metals, its plasma frequencies missed the measured ones by 13% in the median and were mostly too high, most of all in the magnets Fe and FeSn, at 1.7 and 2.6 times the measured."}, "notes": ["BoltzTraP2 interpolated the bands from 1661 irreducible k-points. The sums over the Fermi surface are at 300 K, without spin–orbit coupling. The plasma frequency is Drude's, unscreened. All electrons are taken to have one mean free path λ, which isn't calculated. Correlations that make electrons heavier are left out."], "caution": "The crystal's structure or ground state is in some doubt; see the notes after the results.", "structure": {"cell": {"a": 4.543, "c": 5.564}, "sites": [["Sc", "2d", "1/3", "2/3", 0.3386], ["Zr", "1a", 0, 0, 0], ["Ru", "1b", 0, 0, 0.5], ["Ru", "2d", "1/3", "2/3", 0.837]], "relaxed_in": "r²SCAN", "starting_structure": "a guess, made by putting other elements into another crystal's structure, and relaxing or resizing it with learned potentials"}, "values": {"plasma_frequency_eV": 6.26, "rms_fermi_velocity_1e5_m_per_s": 6.9, "resistivity_times_mean_free_path_1e-16_ohm_m2": 9.14, "lowest_plasma_frequency_eV": 6.05, "highest_plasma_frequency_eV": 6.64, "resistivity_times_mean_free_path_along_best_axis_1e-16_ohm_m2": 8.28, "resistivity_times_mean_free_path_along_worst_axis_1e-16_ohm_m2": 9.64}, "ground_state": {"method": "r²SCAN", "program": "dft", "energy_above_hull_meV_per_atom": 0, "magnetic_order": "none"}, "notes_on_the_results": {"notes": ["The plasma frequency is 6.05 eV in the ab plane and 6.64 along c, with a root mean square of 6.26. On their own k-mesh, these sums have 0.52 states per eV and atom at the Fermi level.", "The resistivity times λ is 9.64 × 10⁻¹⁶ Ω m² in the ab plane and 8.28 along c, with a harmonic mean of 9.14.", "The remaining notes are on the crystal's structure and ground state.", "Learned potentials relaxed some other structures of this formula and put them higher, and DFT didn't calculate them, so one may still be lower."]}, "run_times": {"this_property": ["r²SCAN single point with band energies, 5 runs (6 atoms, 525 k-points): from 16 s (bands at 231 k-points) to 28 s (bands at 320 k-points) on 4 vCPUs (AMD EPYC), summing to 1.8 min.", "r²SCAN single point with band energies, 2 runs (6 atoms, 525 k-points): 14 s (bands at 606 k-points) and 17 s (bands at 1,661 k-points) on 16 vCPUs (AMD EPYC).", "BoltzTraP2, band interpolation and Boltzmann transport, 4 runs (6 atoms, 4 bands): from 13 s (102 irreducible k-points) to 27 s (1,661 irreducible k-points) on 4 vCPUs (AMD EPYC), summing to 69 s.", "Together these used 20 vCPU-minutes."]}}